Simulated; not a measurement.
{"material": "P6₃22 Ni₃N(0001) on F-43m BP(110)", "family": "metals on semiconductors and insulators", "design": {"substrate": "BP", "film": "Ni3N", "fit": 1}, "method": "One abrupt interface between two stoichiometric slabs in vacuum, at 0 K, with the film strained to the substrate. Indices are on the axes of each space group's standard setting. Each crystal was relaxed beforehand in r²SCAN+rVV10 in VASP. The learned potential PET-MAD ranked its faces and endings, and with D3 chose the arrangement, and but for magnetic metals and some other magnets set the film's thinning and inner displacements and each slab's far face, which DFT holds as they are. r²SCAN+rVV10 in our DFT code (PAW, 480 eV, dipole correction) relaxed up to 6 Å on each side of the interface, and the same atoms of each slab alone, for up to three pairs of endings. The values are those of the pair with the highest work of separation less the cost of its two cuts, which is the potential's less what the bare slabs gain in DFT. Band edges are those of the unstrained bulk crystals in HSE06, plus any spin–orbit shift from r²SCAN in VASP, lined up by the atoms' potentials in each slab's middle, and followed to the interface along any field there.", "check_against_measurements": {"summary": "The barriers were compared with published measurements on 249 pairs, whatever face was measured and with a pair's two barriers related by its measured gap, and were 0.45 eV off for electrons and 0.53 for holes (root mean square), with the largest misses on wide gaps. Their differences between two substrates under one metal beat predicting none, though for electrons only narrowly without the gaps of over 5 eV, but those between two metals on one substrate didn't: they were 0.44 eV off against 0.38, though 70% of those measured at 0.2 eV or more had the right sign. The works were compared with those of 62 pairs, mostly from liquid drops on ceramics or glass and then raised by 28% (the median by which the solid metals' calculated surface energies exceed their liquids' measured surface tensions), and were 0.76 J/m² too high on average, most of all on nitrides, SiC and diamond, and their differences were worse than predicting none (1.04 against 0.54 J/m²). The dipole is unchecked. Where two metals' barriers were calculated to differ by 0.65 eV or more, the measured difference was typically a third of that, so a ranking of metals is the calculation's, and may not hold in real contacts. The 25 electron barriers that were calculated at 0.6 eV or less, with 1.5 eV or more for holes, were 0.5 eV too low on average. About a fifth of the library was added after this comparison: most of its magnets, ordered alloys and semimetals, every crystal of over 24 atoms, and those with Pr, Nd or a noble gas. Eleven electron barriers with those metals, seven of them Cr's, were then 0.77 eV off, or 0.43 without Cr on BN, which was 2.2 eV too low. Three more were stopped unfinished.", "properties": {"electron barrier": {"bar": "missed, with an error in a change of substrate of 0.63 eV, against a bar of 0.40 and 1.31 for predicting no change", "least_change_taken_as_resolved": "0.65 eV"}, "hole barrier": {"bar": "missed, with an error in a change of substrate of 0.80 eV, against a bar of 0.40 and 1.71 for predicting no change", "least_change_taken_as_resolved": "0.8 eV"}}, "failed": {"a barrier's change between two metals on one substrate": "an error of 0.44 eV, against a bar of 0.40 and 0.38 for predicting no change", "work of separation": "an error in a change of 1.04 J/m², against a bar of 0.45 and 0.54 for predicting no change"}}, "known_limit": "Against measurements of liquid metals on crystals with a gap, this method's works of separation did worse than predicting no change. They are those of ideal, clean faces, and can be many times the measured ones, above all on diamond, SiC and nitrides. Our DFT code often warns that a k-mesh, which is shifted off Γ, lacks the crystal's symmetry. For 107 bulk crystals with that warning, the HSE06 gaps were within 0.1 eV of VASP's. Its effect on the slabs is untested.", "warnings": ["Nothing tests whether the two crystals would react, or whether this interface could be grown. Other faces, endings or oxygen contents can give very different values."], "substrate": {"formula": "BP", "space_group": "F-43m", "lattice_lengths_A": [4.527, 4.527, 4.527], "face": "(110)", "cells_in_the_ending": 1, "outer_planes_before_relaxing": "BP, BP at 1.6 Å", "hse06_gap_eV": 1.95, "r2scan_rvv10_gap_without_spin_orbit_coupling_eV": 1.38, "spin_orbit_coupling_included": false, "bare_ionisation_energy_eV": 6.09, "bare_electron_affinity_eV": 4.14}, "film": {"formula": "Ni3N", "space_group": "P6_322", "lattice_lengths_A": [4.57, 4.57, 4.228], "face": "(0001)", "cells_in_the_ending": 1, "outer_planes_before_relaxing": "Ni₃, N at 1.1 Å, Ni₃ at 2.1 Å", "note": "The lattice lengths are the unstrained crystal's, and the bare levels the strained film's.", "bare_work_function_eV": 5.29}, "fit": "4 cells of Ni₃N(0001) on 5 of BP(110), with [11-20] along [001], in 72.5 Å² and 236 atoms; the film is strained by +1.1% and −0.9% in the plane and +0.1% along its normal", "values": {"electron_barrier_eV": 1.32, "hole_barrier_eV": 0.63, "work_of_separation_J_per_m2": 3.4, "shortest_distance_across_A": 2.02, "interface_dipole_eV": -0.16}, "standard_errors": {}, "definitions": {"electron_barrier_eV": "The substrate's conduction edge less the Fermi level.", "hole_barrier_eV": "The Fermi level less the substrate's valence edge.", "work_of_separation_J_per_m2": "The energy to part the interface into two relaxed slabs, with the film still strained.", "shortest_distance_across_A": "The shortest distance between an atom of the substrate and one of the film.", "interface_dipole_eV": "How far joining raises the film's levels against the substrate's, from where a common vacuum level puts them."}, "search": ["the learned potential PET-MAD, with D3's dispersion, relaxed 32 placings of 2 pairs of endings, and has a work of separation of 3.56 J/m² for this one", "BP ends, before relaxing and in one cell of its face, in BP, BP at 1.6 Å", "Ni₃N ends, before relaxing and in one cell of its face, in Ni₃, N at 1.1 Å, Ni₃ at 2.1 Å", "Ni₃N is chiral, and the search may have laid it in either hand"], "other_endings": ["in the same DFT with Ni₃N ending in N, Ni₃ at 1.1 Å, N at 2.1 Å, which ranks 0.88 J/m² behind: electron barrier 1.27 eV, hole barrier 0.68 eV, dipole +0.21 eV and work of separation 2.51 J/m² (its joined cell's furthest atom, of N, moved 1.46 Å; less sure, for a rearranged joined cell)"], "bonding": "shortest distance across 2.02 Å (Ni–B, the film's atom first); contacts within 1.17 times their covalent radii and 0.7 Å of both atoms' shortest: Ni–B 8.3 per nm² at 2.02–2.22 Å, Ni–P 17.9 per nm² at 2.20–2.58 Å", "structure": {"cell_A": [[0.0, 4.527, 0.0], [-16.005, 0.0, 0.0], [0.0, 0.0, 48.0]], "symbols": "B P B P B P B P B P B P B P B P B P B P B P B P B P B P B P B P B P B P B P B P B P B P B P B P B P B P B P B P B P B P B P B P B P B P B P B P B P B P B P B P B P B P B P B P B P B P B P B P B P B P B P B P B P B P B P B P B P B P B P B P B P B P B P B P B P B P B P B P B P B P N Ni Ni Ni N Ni Ni Ni N Ni Ni Ni N Ni Ni Ni N Ni Ni Ni N Ni Ni Ni N Ni Ni Ni N Ni Ni Ni N Ni Ni Ni N Ni Ni Ni N Ni Ni Ni N Ni Ni Ni N Ni Ni Ni N Ni Ni Ni N Ni Ni Ni N Ni Ni Ni N Ni Ni Ni N Ni Ni Ni N Ni Ni Ni N Ni Ni Ni N Ni Ni Ni N Ni Ni Ni N Ni Ni Ni N Ni Ni Ni", "substrate_atoms": 140, "positions_from_the_learned_potential_A": [[-11.2, 2.03, 7.41], [-12.8, 1.09, 6.94], [-12.8, 0.0, 8.66], [-11.2, 3.43, 8.68], [-11.2, 2.26, 10.29], [-12.8, 1.13, 10.28], [-12.8, 0.0, 11.88], [-11.2, 3.4, 11.88], [-11.2, 2.26, 13.48], [-12.8, 1.13, 13.48], [-12.8, 0.0, 15.08], [-11.2, 3.4, 15.08], [-11.2, 2.26, 16.68], [-12.8, 1.13, 16.68], [-12.8, 0.0, 18.28], [-11.2, 3.4, 18.28], [-11.2, 2.26, 19.89], [-12.8, 1.13, 19.89], [-12.8, 0.0, 21.49], [-11.2, 3.4, 21.49], [-11.2, 2.25, 23.08], [-12.8, 1.13, 23.09], [-12.8, 4.52, 24.69], [-11.2, 3.37, 24.68], [-11.18, 2.2, 26.23], [-12.79, 1.12, 26.31], [-12.73, 4.48, 27.86], [-11.22, 3.26, 27.87], [-8.0, 2.03, 7.41], [-9.6, 1.09, 6.94], [-9.6, 0.0, 8.66], [-8.0, 3.43, 8.68], [-8.0, 2.26, 10.29], [-9.6, 1.13, 10.28], [-9.6, 0.0, 11.88], [-8.0, 3.4, 11.88], [-8.0, 2.26, 13.48], [-9.6, 1.13, 13.48], [-9.6, 0.0, 15.08], [-8.0, 3.4, 15.08], [-8.0, 2.26, 16.68], [-9.6, 1.13, 16.68], [-9.6, 0.0, 18.28], [-8.0, 3.4, 18.28], [-8.0, 2.26, 19.89], [-9.6, 1.13, 19.89], [-9.6, 0.0, 21.49], [-8.0, 3.4, 21.49], [-8.0, 2.25, 23.08], [-9.6, 1.12, 23.09], [-9.6, 4.49, 24.68], [-8.01, 3.37, 24.67], [-8.03, 2.19, 26.23], [-9.61, 1.07, 26.29], [-9.6, 4.44, 27.89], [-8.0, 3.25, 27.87], [-4.8, 2.03, 7.41], [-6.4, 1.09, 6.94], [-6.4, 0.0, 8.66], [-4.8, 3.43, 8.68], [-4.8, 2.26, 10.29], [-6.4, 1.13, 10.28], [-6.4, 0.0, 11.88], [-4.8, 3.4, 11.88], [-4.8, 2.26, 13.48], [-6.4, 1.13, 13.48], [-6.4, 0.0, 15.08], [-4.8, 3.4, 15.08], [-4.8, 2.26, 16.68], [-6.4, 1.13, 16.68], [-6.4, 0.0, 18.28], [-4.8, 3.4, 18.28], [-4.8, 2.26, 19.89], [-6.4, 1.13, 19.89], [-6.4, 0.0, 21.49], [-4.8, 3.4, 21.49], [-4.8, 2.27, 23.09], [-6.4, 1.13, 23.09], [-6.41, 4.52, 24.69], [-4.81, 3.4, 24.69], [-4.84, 2.26, 26.29], [-6.42, 1.11, 26.31], [-6.49, 4.48, 27.87], [-4.75, 3.42, 27.91], [-1.6, 2.03, 7.41], [-3.2, 1.09, 6.94], [-3.2, 0.0, 8.66], [-1.6, 3.43, 8.68], [-1.6, 2.26, 10.29], [-3.2, 1.13, 10.28], [-3.2, 0.0, 11.88], [-1.6, 3.4, 11.88], [-1.6, 2.26, 13.48], [-3.2, 1.13, 13.48], [-3.2, 0.0, 15.08], [-1.6, 3.4, 15.08], [-1.6, 2.26, 16.68], [-3.2, 1.13, 16.68], [-3.2, 0.0, 18.28], [-1.6, 3.4, 18.28], [-1.6, 2.26, 19.89], [-3.2, 1.13, 19.89], [-3.2, 0.0, 21.49], [-1.6, 3.4, 21.49], [-1.6, 2.27, 23.08], [-3.2, 1.14, 23.08], [-3.21, 0.02, 24.68], [-1.6, 3.43, 24.67], [-1.6, 2.28, 26.24], [-3.21, 1.19, 26.26], [-3.2, 0.01, 27.74], [-1.6, 3.45, 27.83], [-14.4, 2.03, 7.41], [-16.0, 1.09, 6.94], [-16.01, 0.0, 8.66], [-14.4, 3.43, 8.68], [-14.4, 2.26, 10.29], [-16.0, 1.13, 10.28], [0.0, 0.0, 11.88], [-14.4, 3.4, 11.88], [-14.4, 2.26, 13.48], [0.0, 1.13, 13.48], [0.0, 0.0, 15.08], [-14.4, 3.4, 15.08], [-14.4, 2.26, 16.68], [0.0, 1.13, 16.68], [0.0, 0.0, 18.28], [-14.4, 3.4, 18.28], [-14.4, 2.26, 19.89], [0.0, 1.13, 19.89], [0.0, 0.0, 21.49], [-14.4, 3.4, 21.49], [-14.4, 2.27, 23.09], [-16.0, 1.14, 23.08], [-16.0, 0.02, 24.67], [-14.4, 3.4, 24.69], [-14.37, 2.26, 26.28], [-16.0, 1.19, 26.26], [-0.01, 0.01, 27.73], [-14.46, 3.42, 27.9], [-0.25, 1.45, 41.06], [-2.95, 2.96, 40.17], [-0.23, 2.95, 40.17], [-1.59, 0.75, 40.18], [-1.59, 3.73, 39.14], [-1.61, 2.22, 38.04], [-0.24, 4.46, 38.06], [-2.91, 4.51, 38.05], [-0.25, 1.47, 37.01], [-2.92, 2.96, 35.96], [-0.24, 2.99, 35.95], [-1.61, 0.73, 35.96], [-1.59, 3.74, 34.9], [-1.61, 2.2, 33.86], [-0.22, 4.47, 33.87], [-2.93, 4.51, 33.85], [-0.24, 1.46, 32.82], [-2.94, 2.92, 31.78], [-0.22, 2.98, 31.77], [-1.6, 0.73, 31.76], [-1.59, 3.69, 30.76], [-1.61, 2.19, 29.66], [-0.22, 4.46, 29.71], [-2.94, 4.5, 29.72], [-12.25, 3.71, 41.06], [-14.95, 0.7, 40.17], [-12.24, 0.69, 40.17], [-13.6, 3.01, 40.18], [-13.59, 1.47, 39.14], [-13.61, 4.48, 38.04], [-12.24, 2.2, 38.06], [-14.91, 2.25, 38.05], [-12.25, 3.73, 37.01], [-14.92, 0.69, 35.96], [-12.24, 0.73, 35.95], [-13.61, 3.0, 35.96], [-13.59, 1.47, 34.9], [-13.6, 4.48, 33.84], [-12.23, 2.21, 33.86], [-14.92, 2.25, 33.86], [-12.24, 3.73, 32.79], [-14.91, 0.71, 31.75], [-12.22, 0.72, 31.73], [-13.59, 2.98, 31.76], [-13.57, 1.48, 30.67], [-13.58, 4.43, 29.69], [-12.21, 2.15, 29.57], [-14.96, 2.16, 29.65], [-8.25, 1.45, 41.06], [-10.95, 2.96, 40.17], [-8.24, 2.95, 40.17], [-9.6, 0.75, 40.18], [-9.59, 3.73, 39.14], [-9.61, 2.22, 38.04], [-8.24, 4.46, 38.06], [-10.91, 4.51, 38.05], [-8.25, 1.47, 37.01], [-10.92, 2.96, 35.96], [-8.24, 2.99, 35.95], [-9.61, 0.73, 35.96], [-9.59, 3.74, 34.9], [-9.62, 2.22, 33.84], [-8.24, 4.48, 33.85], [-10.92, 4.52, 33.84], [-8.26, 1.49, 32.8], [-10.93, 2.98, 31.71], [-8.24, 3.01, 31.72], [-9.6, 0.76, 31.73], [-9.59, 3.76, 30.69], [-9.6, 2.27, 29.56], [-8.28, 0.07, 29.61], [-10.88, 0.09, 29.62], [-4.25, 3.71, 41.06], [-6.95, 0.7, 40.17], [-4.23, 0.69, 40.17], [-5.59, 3.01, 40.18], [-5.59, 1.47, 39.14], [-5.61, 4.48, 38.04], [-4.24, 2.2, 38.06], [-6.91, 2.25, 38.05], [-4.25, 3.73, 37.01], [-6.92, 0.69, 35.96], [-4.24, 0.73, 35.95], [-5.61, 3.0, 35.96], [-5.59, 1.47, 34.9], [-5.62, 4.48, 33.84], [-4.23, 2.2, 33.86], [-6.93, 2.26, 33.85], [-4.27, 3.73, 32.81], [-6.95, 0.7, 31.74], [-4.27, 0.71, 31.73], [-5.61, 2.98, 31.77], [-5.62, 1.49, 30.67], [-5.66, 4.44, 29.69], [-4.23, 2.15, 29.65], [-6.98, 2.19, 29.58]], "relaxed_positions_A": [[-11.2, 2.03, 7.41], [-12.8, 1.09, 6.94], [-12.8, 0.0, 8.66], [-11.2, 3.43, 8.68], [-11.2, 2.26, 10.29], [-12.8, 1.13, 10.28], [-12.8, 0.0, 11.88], [-11.2, 3.4, 11.88], [-11.2, 2.26, 13.48], [-12.8, 1.13, 13.48], [-12.8, 0.0, 15.08], [-11.2, 3.4, 15.08], [-11.2, 2.26, 16.68], [-12.8, 1.13, 16.68], [-12.8, 0.0, 18.28], [-11.2, 3.4, 18.28], [-11.2, 2.26, 19.89], [-12.8, 1.13, 19.89], [-12.8, 0.0, 21.49], [-11.2, 3.4, 21.49], [-11.2, 2.25, 23.08], [-12.8, 1.12, 23.09], [-12.79, 4.51, 24.69], [-11.2, 3.37, 24.69], [-11.18, 2.19, 26.25], [-12.79, 1.1, 26.31], [-12.75, 4.45, 27.85], [-11.21, 3.26, 27.89], [-8.0, 2.03, 7.41], [-9.6, 1.09, 6.94], [-9.6, 0.0, 8.66], [-8.0, 3.43, 8.68], [-8.0, 2.26, 10.29], [-9.6, 1.13, 10.28], [-9.6, 0.0, 11.88], [-8.0, 3.4, 11.88], [-8.0, 2.26, 13.48], [-9.6, 1.13, 13.48], [-9.6, 0.0, 15.08], [-8.0, 3.4, 15.08], [-8.0, 2.26, 16.68], [-9.6, 1.13, 16.68], [-9.6, 0.0, 18.28], [-8.0, 3.4, 18.28], [-8.0, 2.26, 19.89], [-9.6, 1.13, 19.89], [-9.6, 0.0, 21.49], [-8.0, 3.4, 21.49], [-8.0, 2.25, 23.08], [-9.6, 1.12, 23.09], [-9.6, 4.49, 24.69], [-8.01, 3.37, 24.69], [-8.02, 2.19, 26.25], [-9.6, 1.07, 26.32], [-9.6, 4.45, 27.91], [-8.0, 3.27, 27.88], [-4.8, 2.03, 7.41], [-6.4, 1.09, 6.94], [-6.4, 0.0, 8.66], [-4.8, 3.43, 8.68], [-4.8, 2.26, 10.29], [-6.4, 1.13, 10.28], [-6.4, 0.0, 11.88], [-4.8, 3.4, 11.88], [-4.8, 2.26, 13.48], [-6.4, 1.13, 13.48], [-6.4, 0.0, 15.08], [-4.8, 3.4, 15.08], [-4.8, 2.26, 16.68], [-6.4, 1.13, 16.68], [-6.4, 0.0, 18.28], [-4.8, 3.4, 18.28], [-4.8, 2.26, 19.89], [-6.4, 1.13, 19.89], [-6.4, 0.0, 21.49], [-4.8, 3.4, 21.49], [-4.8, 2.26, 23.09], [-6.4, 1.12, 23.09], [-6.41, 4.51, 24.69], [-4.81, 3.4, 24.69], [-4.83, 2.25, 26.28], [-6.41, 1.1, 26.31], [-6.45, 4.45, 27.84], [-4.74, 3.39, 27.9], [-1.6, 2.03, 7.41], [-3.2, 1.09, 6.94], [-3.2, 0.0, 8.66], [-1.6, 3.43, 8.68], [-1.6, 2.26, 10.29], [-3.2, 1.13, 10.28], [-3.2, 0.0, 11.88], [-1.6, 3.4, 11.88], [-1.6, 2.26, 13.48], [-3.2, 1.13, 13.48], [-3.2, 0.0, 15.08], [-1.6, 3.4, 15.08], [-1.6, 2.26, 16.68], [-3.2, 1.13, 16.68], [-3.2, 0.0, 18.28], [-1.6, 3.4, 18.28], [-1.6, 2.26, 19.89], [-3.2, 1.13, 19.89], [-3.2, 0.0, 21.49], [-1.6, 3.4, 21.49], [-1.6, 2.27, 23.09], [-3.2, 1.14, 23.08], [-3.21, 0.01, 24.68], [-1.6, 3.42, 24.68], [-1.6, 2.26, 26.25], [-3.2, 1.17, 26.27], [-3.2, -0.02, 27.74], [-1.6, 3.43, 27.85], [-14.4, 2.03, 7.41], [-16.0, 1.09, 6.94], [-16.01, 0.0, 8.66], [-14.4, 3.43, 8.68], [-14.4, 2.26, 10.29], [-16.0, 1.13, 10.28], [0.0, 0.0, 11.88], [-14.4, 3.4, 11.88], [-14.4, 2.26, 13.48], [0.0, 1.13, 13.48], [0.0, 0.0, 15.08], [-14.4, 3.4, 15.08], [-14.4, 2.26, 16.68], [0.0, 1.13, 16.68], [0.0, 0.0, 18.28], [-14.4, 3.4, 18.28], [-14.4, 2.26, 19.89], [0.0, 1.13, 19.89], [0.0, 0.0, 21.49], [-14.4, 3.4, 21.49], [-14.4, 2.26, 23.09], [-16.0, 1.14, 23.08], [-16.0, 0.01, 24.68], [-14.39, 3.39, 24.69], [-14.37, 2.24, 26.28], [-16.0, 1.17, 26.27], [0.0, -0.03, 27.74], [-14.46, 3.39, 27.89], [-0.25, 1.48, 41.1], [-2.95, 2.99, 40.21], [-0.24, 2.98, 40.21], [-1.6, 0.78, 40.22], [-1.59, 3.76, 39.18], [-1.62, 2.25, 38.08], [-0.24, 4.49, 38.09], [-2.91, 4.54, 38.09], [-0.25, 1.5, 37.05], [-2.92, 2.99, 35.99], [-0.24, 3.02, 35.99], [-1.61, 0.76, 36.0], [-1.6, 3.77, 34.93], [-1.61, 2.24, 33.89], [-0.22, 4.5, 33.9], [-2.94, 4.54, 33.89], [-0.24, 1.5, 32.86], [-2.93, 2.97, 31.82], [-0.23, 3.02, 31.81], [-1.59, 0.77, 31.82], [-1.61, 3.76, 30.8], [-1.61, 2.25, 29.71], [-0.26, 4.54, 29.74], [-2.93, 4.56, 29.74], [-12.26, 3.74, 41.1], [-14.96, 0.73, 40.21], [-12.24, 0.72, 40.21], [-13.6, 3.04, 40.22], [-13.6, 1.5, 39.18], [-13.62, 4.51, 38.08], [-12.25, 2.23, 38.09], [-14.92, 2.28, 38.09], [-12.26, 3.76, 37.05], [-14.93, 0.72, 35.99], [-12.25, 0.76, 35.99], [-13.62, 3.02, 36.0], [-13.6, 1.5, 34.93], [-13.6, 4.51, 33.87], [-12.24, 2.24, 33.88], [-14.91, 2.29, 33.88], [-12.24, 3.77, 32.82], [-14.92, 0.76, 31.76], [-12.22, 0.75, 31.75], [-13.58, 3.02, 31.78], [-13.56, 1.52, 30.68], [-13.62, 4.51, 29.67], [-12.19, 2.2, 29.64], [-14.98, 2.23, 29.71], [-8.26, 1.48, 41.1], [-10.96, 2.99, 40.21], [-8.24, 2.98, 40.21], [-9.6, 0.78, 40.22], [-9.6, 3.76, 39.18], [-9.62, 2.25, 38.08], [-8.25, 4.49, 38.09], [-10.91, 4.54, 38.09], [-8.26, 1.5, 37.05], [-10.93, 2.99, 35.99], [-8.24, 3.02, 35.99], [-9.62, 0.76, 36.0], [-9.6, 3.77, 34.93], [-9.62, 2.24, 33.87], [-8.24, 4.5, 33.88], [-10.92, 4.55, 33.88], [-8.27, 1.5, 32.83], [-10.92, 2.99, 31.76], [-8.25, 3.02, 31.76], [-9.61, 0.76, 31.77], [-9.6, 3.75, 30.68], [-9.6, 2.23, 29.61], [-8.26, 0.06, 29.67], [-10.92, 0.07, 29.66], [-4.25, 3.74, 41.1], [-6.96, 0.73, 40.21], [-4.24, 0.72, 40.21], [-5.6, 3.04, 40.22], [-5.6, 1.5, 39.18], [-5.62, 4.51, 38.08], [-4.25, 2.23, 38.09], [-6.91, 2.28, 38.09], [-4.25, 3.76, 37.05], [-6.92, 0.72, 35.99], [-4.24, 0.76, 35.99], [-5.61, 3.02, 36.0], [-5.6, 1.5, 34.93], [-5.63, 4.51, 33.88], [-4.24, 2.23, 33.89], [-6.94, 2.27, 33.88], [-4.27, 3.76, 32.84], [-6.95, 0.72, 31.77], [-4.28, 0.74, 31.75], [-5.61, 3.02, 31.79], [-5.64, 1.52, 30.68], [-5.63, 4.5, 29.69], [-4.23, 2.21, 29.71], [-7.0, 2.23, 29.66]], "largest_force_eV_per_A": 0.025}, "run_times": ["structure search with the learned potential PET-MAD and D3 (236 atoms): 719 s on 16 vCPUs (AMD EPYC).", "r²SCAN+rVV10 potentials and edges of a bulk crystal in our DFT code (2 atoms): 6 s on 16 vCPUs (Intel Xeon).", "HSE06 band edges of a bulk crystal in our DFT code (2 atoms): 7 s on 16 vCPUs (Intel Xeon).", "r²SCAN+rVV10 relaxation of a slab in our DFT code, 5 runs (96 to 236 atoms): 109 to 1,074 s each on 16 vCPUs (AMD EPYC).", "r²SCAN+rVV10 single point of a slab in our DFT code, 5 runs (96 to 236 atoms): 72 to 815 s each on 16 vCPUs (AMD EPYC, Intel Xeon)."]}